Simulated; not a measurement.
{"solid": "SiB3", "about": "A crystal that was tested as a rival to conductors in their atomic layer deposition. It may be unstable, or no solid at these temperatures. It was relaxed from a database's structure, with no shaking. No other forms were searched, so this needn't be the lowest or the usual one.", "method": "Plane-wave PAW DFT, with no Hubbard U or spin–orbit coupling. rev-vdW-DF2 made the structures, and the other functionals are single points on those. Each energy had a search for lower electronic states, and is extrapolated to no smearing. optB88-vdW is close kin to rev-vdW-DF2, so their agreement shows little, and RPBE has no dispersion, which leaves layered and molecular crystals strained or unbound. Every functional's thermal terms come from rev-vdW-DF2's harmonic phonons (by phonopy), at a fixed volume, with no electronic, magnetic or configurational entropy. Melting, sublimation and other changes of phase are ignored.", "lab_check": "This sort of solid hasn't been checked against measurements here.", "formation_in_eV_an_atom": {"from": "solid Si and α-boron", "static_energy": {"rev-vdW-DF2": -0.04, "r²SCAN+rVV10": -0.043, "optB88-vdW": -0.043, "RPBE": -0.04}, "agreement_on_that": "The methods agree on the sign, and range over 0.00 eV an atom, or 7% of their mean.", "enthalpy_at_298_K": {"rev-vdW-DF2": -0.041, "r²SCAN+rVV10": -0.044, "optB88-vdW": -0.044, "RPBE": -0.041}, "free_energy_at_200_°C": {"rev-vdW-DF2": -0.041, "r²SCAN+rVV10": -0.044, "optB88-vdW": -0.044, "RPBE": -0.041}, "free_energy_at_300_°C": {"rev-vdW-DF2": -0.041, "r²SCAN+rVV10": -0.044, "optB88-vdW": -0.044, "RPBE": -0.041}, "free_energy_at_400_°C": {"rev-vdW-DF2": -0.041, "r²SCAN+rVV10": -0.044, "optB88-vdW": -0.044, "RPBE": -0.041}}, "in_rev-vdW-DF2": {"space_group": "Imma (74)", "volume_in_Å³_an_atom": 10.2, "shortest_distances_in_Å": {"B–B": 1.718, "B–Si": 1.975, "Si–Si": 2.343}, "structure": {"cell": {"a_Å": 8.164, "b_Å": 8.164, "c_Å": 8.164, "alpha": 118.334, "beta": 79.299, "gamma": 135.322}, "fractional_positions": "Si 0.8130 0.8324 0.5194; Si 0.1870 0.7064 0.0194; Si 0.3483 0.5027 0.8457; Si 0.8130 0.2936 0.9806; Si 0.1870 0.1676 0.4806; Si 0.1570 0.5027 0.6543; Si 0.8430 0.4973 0.3457; Si 0.6517 0.4973 0.1543; B 0.6494 0.2236 0.4258; B 0.6151 0.8918 0.5017; B 0.1099 0.8866 0.0017; B 0.3849 0.1082 0.4983; B 0.3506 0.7764 0.5742; B 0.3849 0.8866 0.2767; B 0.6537 0.9801 0.3233; B 0.1568 0.3305 0.1767; B 0.8432 0.6695 0.8233; B 0.7022 0.7764 0.9258; B 0.1099 0.1082 0.2233; B 0.3463 0.6695 0.3264; B 0.3463 0.0199 0.6767; B 0.6151 0.1134 0.7233; B 0.8406 0.7714 0.0692; B 0.2022 0.7714 0.4308; B 0.1568 0.9801 0.8264; B 0.8901 0.1134 0.9983; B 0.6537 0.3305 0.6736; B 0.1594 0.2286 0.9308; B 0.7978 0.2286 0.5692; B 0.8901 0.8918 0.7767; B 0.2978 0.2236 0.0742; B 0.8432 0.0199 0.1736"}, "phonons": {"atoms_in_the_supercell": 64, "highest_in_cm⁻¹_with_no_LO–TO_splitting": 1065, "zero_point_energy_in_eV_an_atom": 0.111, "entropy_at_298_K_in_J/K_a_mole_of_formula_units": 36.3}}, "Kohn–Sham_gap_in_eV_on_the_k-mesh,_which_can_miss_the_band_edges_or_a_crossing": {"rev-vdW-DF2": 1.46, "r²SCAN+rVV10": 1.55, "optB88-vdW": 1.51, "RPBE": 1.42}, "run_times": ["rev-vdW-DF2 relaxation of a crystal (32 atoms): 19 s on 16 vCPUs (AMD EPYC).", "rev-vdW-DF2 single point, with a search for lower electronic states (32 atoms): 24 s on 16 vCPUs (AMD EPYC).", "r²SCAN+rVV10 single point, with a search for lower electronic states (32 atoms): 29 s on 16 vCPUs (AMD EPYC).", "optB88-vdW single point, with a search for lower electronic states (32 atoms): 22 s on 16 vCPUs (AMD EPYC).", "RPBE single point, with a search for lower electronic states (32 atoms): 21 s on 16 vCPUs (AMD EPYC).", "rev-vdW-DF2 forces for phonopy's finite displacements, in the DFT code (64 atoms): 183 s on 16 vCPUs (AMD EPYC)."]}